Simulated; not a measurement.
{"property": "wetting of a surface by a metal: the energies of its first pseudomorphic layers", "metal": "Ir", "substrate": "V(100)", "series": ["Whole layers on V(100), by the metal", "Whole layers of Ir, by the substrate"], "slab": "The slab was cut from the bulk crystal, and its lowest 2 atoms are held. Its cell has 10 atoms.", "method": "Plane-wave PAW DFT, with a dipole correction, a 16×16 k-mesh shifted off Γ and 0.15 eV of Gaussian smearing, from which the energies are extrapolated to none. r²SCAN+rVV10 (cutoff 570 eV) chose the structures. PBEsol (420 eV), rev-vdW-DF2 (420 eV) and RPBE (420 eV) relaxed those again wherever they give a value, with no wider search. Each of these has its own lattice constant. In the DFT code each final energy had a search for lower electronic states with collinear spins, which doesn't try every magnetic order. There is no spin–orbit, zero-point or thermal term, and no vibrations were calculated. The free atom is in each method's lowest state, which needn't be the real atom's.", "search": "Each layer has one atom in the face's smallest cell. It was relaxed from each deep hollow of the best stack so far. Each method then relaxed the best again from a shifted start with no symmetry, while the other places may be saddles. The buried layer began as the first, with its atom and the substrate's top one swapped. The face's smallest cell allows nothing with a longer period, such as a slightly denser or looser layer, a dislocation, a ripple, or an alloy or antiferromagnetic order within a layer, any of which could lie lower. The clean face is unreconstructed too, which favours wetting where the real one reconstructs.", "definitions": "A layer's energy is the best stack's with it less the best without it, for each atom, over the unstrained bulk metal. If the first is negative, a whole layer is lower than large islands on this bare surface, so the metal wets it in equilibrium. If it's positive, this pseudomorphic layer alone doesn't wet.", "known_errors": "This method missed our own mark against measurements. In r²SCAN+rVV10 the first layer's sign gave the observed growth in 29 of 35 pairs, and wrongly said 'wets' in 1 and 'does not wet' in 5, while guessing that metals alone are wetted gets 29. Most of the latter misses are cobalt's. Real growth needn't be in equilibrium, and no nitride or carbide was among those pairs. On twelve of their own faces, metals' layers, which should be zero, were within 0.04 eV of it (about 1% of their cohesive energies). The smallest cell can hold a layer that isn't stable. Growing a stack layer by layer can miss a lower one. ", "doubts": ["Some of these results are doubtful; see the notes after them."], "layers'_energies_over_the_bulk_metal_eV": {"layer 1": {"r²SCAN+rVV10": -1.12, "PBEsol": -1.02, "rev-vdW-DF2": -1.09, "RPBE": -1.11}, "layer 2": {"r²SCAN+rVV10": 1.27, "PBEsol": 1.22, "rev-vdW-DF2": 1.18, "RPBE": 1.17}, "layer 3": {"r²SCAN+rVV10": 0.12, "PBEsol": 0.07, "rev-vdW-DF2": 0.04, "RPBE": 0.07}}, "agreement_on_the_sign": {"layer 1": "all 4 methods agree", "layer 2": "all 4 methods agree", "layer 3": "too close to tell, as a value is within 0.04 eV of zero"}, "first_layer's_change_of_the_surface_energy_J_per_m2": {"r²SCAN+rVV10": -2.03, "PBEsol": -1.88, "rev-vdW-DF2": -1.96, "RPBE": -1.95}, "first_layer's_binding_against_free_atoms_eV": {"r²SCAN+rVV10": 8.7, "PBEsol": 9.4, "rev-vdW-DF2": 8.79, "RPBE": 7.64}, "first_layer_buried_under_the_substrate's_top_layer_over_lying_on_it_eV": {"r²SCAN+rVV10": -0.22, "PBEsol": 0.16, "rev-vdW-DF2": 0.19, "RPBE": 0.12}, "free_atom's_unpaired_electrons": {"r²SCAN+rVV10": 3.0, "PBEsol": 3.0, "rev-vdW-DF2": 3.0, "RPBE": 3.0}, "bulk_metal_cohesive_energy_eV": {"r²SCAN+rVV10": 7.58, "PBEsol": 8.38, "rev-vdW-DF2": 7.71, "RPBE": 6.53}, "in_r²SCAN+rVV10": {"surface_cell_ang": [[2.975, 0.0], [0.0, 2.975]], "bulk_metal": "fcc, with a = 3.834 Å", "principal_strains_of_the_layers_percent": {"against its own fcc (100)": [9.7, 9.7], "against bcc (100) at the same volume per atom": [-2.2, -2.2]}, "clean_slab": {"work_function_eV": 3.85}, "with 1 layer": {"neighbours_beneath_from_the_first_layer_up": ["4 V at 2.48 Å and 1 V at 2.86 Å, and straight above V at a depth of 2.86 Å"], "bader_charges_from_the_first_layer_up_e": [-0.95], "Hirshfeld_moments_from_the_first_layer_up_muB": [0.0], "top_layer's_d_band_centre_within_-10_to_8_eV_of_the_Fermi_level_eV": -2.3, "work_function_eV": 4.63, "atoms_ang": ["V 0.000 0.000 2.000", "V 1.488 1.488 3.488", "V -0.003 0.000 4.962", "V 1.481 1.488 6.481", "V -0.010 0.000 7.951", "V 1.474 1.488 9.433", "V -0.016 0.000 10.931", "V 1.471 1.488 12.422", "V -0.017 0.000 13.851", "V 1.470 1.488 15.394", "Ir 2.958 2.975 16.708"]}, "with 2 layers": {"neighbours_beneath_from_the_first_layer_up": ["4 V at 2.56 Å and 1 V at 2.89 Å, and straight above V at a depth of 2.89 Å", "4 Ir at 2.69 Å and 1 V at 3.14 Å, and straight above V at a depth of 3.14 Å"], "bader_charges_from_the_first_layer_up_e": [-0.71, -0.13], "Hirshfeld_moments_from_the_first_layer_up_muB": [0.49, 1.08], "top_layer's_d_band_centre_within_-10_to_8_eV_of_the_Fermi_level_eV": -1.81, "work_function_eV": 5.37, "atoms_ang": ["V 0.000 0.000 2.000", "V 1.488 1.488 3.488", "V 0.001 0.000 4.963", "V 1.490 1.488 6.481", "V 0.004 0.000 7.950", "V 1.492 1.488 9.438", "V 0.005 0.000 10.931", "V 1.492 1.488 12.421", "V 0.004 0.000 13.901", "V 1.491 1.488 15.341", "Ir 2.978 2.975 16.794", "Ir 4.466 4.463 18.477"]}, "with 3 layers": {"neighbours_beneath_from_the_first_layer_up": ["2 V at 2.52 Å, 2 V at 2.53 Å and 1 V at 2.92 Å, and straight above V at a depth of 2.92 Å", "2 Ir at 2.90 Å and 2 Ir at 2.91 Å, and straight above V at a depth of 3.40 Å", "4 Ir at 2.59 Å, and straight above Ir at a depth of 3.51 Å"], "bader_charges_from_the_first_layer_up_e": [-0.88, 0.01, -0.03], "Hirshfeld_moments_from_the_first_layer_up_muB": [0.0, 0.0, 0.0], "top_layer's_d_band_centre_within_-10_to_8_eV_of_the_Fermi_level_eV": -1.97, "work_function_eV": 5.86, "atoms_ang": ["V 0.000 0.000 2.000", "V 1.488 1.488 3.488", "V -0.002 0.000 4.962", "V 1.482 1.488 6.480", "V -0.008 0.000 7.953", "V 1.477 1.488 9.431", "V -0.014 0.000 10.931", "V 1.472 1.488 12.428", "V -0.017 0.000 13.866", "V 1.470 1.488 15.386", "Ir 2.957 2.975 16.782", "Ir 4.442 4.463 18.785", "Ir 5.930 5.950 20.294"]}, "with the buried layer": {"top_atoms_ang": ["V 1.487 1.488 12.419", "V 0.000 0.000 13.829", "Ir 1.489 1.488 15.419", "V 2.977 2.975 16.991"]}}, "notes_on_the_results": {"doubts": ["The clean slab is magnetic in r²SCAN+rVV10 and RPBE, which may be an artefact, and the energies there include whatever of that magnetism the metal quenches."]}, "run_times": ["r²SCAN+rVV10 relaxation of a bulk metal in the DFT code, 2 runs (1 atoms): 10 to 12 s each on 8 vCPUs (AMD EPYC).", "r²SCAN+rVV10 relaxation of a clean slab (10 atoms): 377 s on 16 vCPUs (AMD EPYC).", "r²SCAN+rVV10 relaxation of whole layers, with the search for lower states, in the DFT code, 4 runs (11 to 13 atoms): 445 to 519 s each on 8 vCPUs (AMD EPYC).", "r²SCAN+rVV10 relaxation of whole layers from a shifted start, with no symmetry, in the DFT code, 8 runs (11 to 13 atoms): 197 to 1,027 s each on 8 vCPUs (AMD EPYC).", "PBEsol relaxation of a bulk metal in the DFT code, 2 runs (1 atoms): 8 to 11 s each on 8 vCPUs (AMD EPYC).", "PBEsol relaxation of a clean slab (10 atoms): 21 s on 16 vCPUs (AMD EPYC).", "PBEsol relaxation of whole layers, with the search for lower states, in the DFT code, 4 runs (11 to 13 atoms): 139 to 254 s each on 8 vCPUs (AMD EPYC).", "PBEsol relaxation of whole layers from a shifted start, with no symmetry, in the DFT code, 4 runs (11 to 13 atoms): 75 to 257 s each on 8 vCPUs (AMD EPYC).", "rev-vdW-DF2 relaxation of a bulk metal in the DFT code, 2 runs (1 atoms): 7 to 11 s each on 8 vCPUs (AMD EPYC).", "rev-vdW-DF2 relaxation of a clean slab (10 atoms): 24 s on 16 vCPUs (AMD EPYC).", "rev-vdW-DF2 relaxation of whole layers, with the search for lower states, in the DFT code, 4 runs (11 to 13 atoms): 97 to 246 s each on 8 vCPUs (AMD EPYC).", "rev-vdW-DF2 relaxation of whole layers from a shifted start, with no symmetry, in the DFT code, 4 runs (11 to 13 atoms): 103 to 217 s each on 8 vCPUs (AMD EPYC).", "RPBE relaxation of a bulk metal in the DFT code, 2 runs (1 atoms): 9 to 10 s each on 8 vCPUs (AMD EPYC).", "RPBE relaxation of a clean slab (10 atoms): 34 s on 16 vCPUs (AMD EPYC).", "RPBE relaxation of whole layers, with the search for lower states, in the DFT code, 4 runs (11 to 13 atoms): 158 to 430 s each on 8 vCPUs (AMD EPYC, Intel Xeon).", "RPBE relaxation of whole layers from a shifted start, with no symmetry, in the DFT code, 4 runs (11 to 13 atoms): 113 to 158 s each on 8 vCPUs (AMD EPYC).", "r²SCAN+rVV10 single point of a clean slab, with the search for lower states, in the DFT code (10 atoms): 195 s on 16 vCPUs (AMD EPYC).", "r²SCAN+rVV10 states of a free atom in the DFT code (1 atoms): 242 s on 8 vCPUs (AMD EPYC).", "PBEsol single point of a clean slab, with the search for lower states, in the DFT code (10 atoms): 49 s on 16 vCPUs (AMD EPYC).", "PBEsol states of a free atom in the DFT code (1 atoms): 30 s on 8 vCPUs (AMD EPYC).", "rev-vdW-DF2 single point of a clean slab, with the search for lower states, in the DFT code (10 atoms): 58 s on 16 vCPUs (AMD EPYC).", "rev-vdW-DF2 states of a free atom in the DFT code (1 atoms): 164 s on 8 vCPUs (AMD EPYC).", "RPBE single point of a clean slab, with the search for lower states, in the DFT code (10 atoms): 94 s on 16 vCPUs (AMD EPYC).", "RPBE states of a free atom in the DFT code (1 atoms): 49 s on 8 vCPUs (AMD EPYC)."]}